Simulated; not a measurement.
{"series": "Wet etching by NH₂O⁻, with 3 further water molecules: Si–NHSiH₃, with NH₂ or OH on the centre", "what_changes": "the number of OH groups on the centre", "about": "These values are gathered from the members' own records, and the series may have further members that aren't given here. A pair of members is compared in the methods that have both. The methods disagree on it if two put it in opposite orders, each by more than any stated margin, and it's otherwise too close to tell if one is within that margin. Signs are counted likewise. A percentage is null where the mean size is within the margin. Agreement between methods doesn't show that they're right.", "quantities": [{"quantity": "the free-energy barrier at 25 °C, in kJ/mol, as the largest rise from the separate reactants, their complex or an intermediate", "methods_and_checks": ["Each cluster is a free molecule, whose name gives the bond that breaks after a dash, or as atoms 1 and 2 of its SMILES, and one step's rate isn't a film's etch rate. The functionals' values are def2-TZVPD single points by PySCF 2.15.1, in SMD water unless another continuum is named, on B3LYP-D4's structures, which a learned potential proposed, and with B3LYP-D4's vibrations. Any CCSD(T) is Psi4 1.11's DLPNO, with MP2's correction to the basis limit and ωB97M-V's solvation. The separate reactants are the cluster alone, and the etchant with its waters, each at 1 mol/L but for water, which is pure. Every method's barrier is along the path whose top is the lowest found by ωB97M-V, though it may start from a minimum beside that path, and every method's highest free energy is on that same path, which needn't be the lowest by the other methods. These calculations missed their check against measurements. ωB97M-V's barriers are 13 kJ/mol (17%) off on average for molecules in water, and order 49 of 53 clearly different pairs rightly, but its differences are about as far off as the measured ones are large. Against films' etch rates it's 27 kJ/mol (30%) off for Si, Ge and their compounds, and 44 (54%) too low for metals' oxides. It orders only 24 of 35 clear pairs of films rightly, and wrongly makes nitride faster than silica in dilute HF, and Ge slower than Si in H₂O₂."], "members": [{"member": "Si(NH₂)₃–NHSiH₃", "note": "Associative.", "ωB97M-V": 68.1, "PBE0-D3(BJ)": 67.4, "r²SCAN-D4": 63.0, "LC-ωPBE-D3(BJ)": 71.2, "ωB97M-V in C-PCM": 80.8}, {"member": "Si(NH₂)₂(OH)–NHSiH₃", "note": "Associative.", "ωB97M-V": 59.9, "PBE0-D3(BJ)": 65.4, "r²SCAN-D4": 58.3, "LC-ωPBE-D3(BJ)": 62.2, "ωB97M-V in C-PCM": 65.0}, {"member": "Si(OH)₃–NHSiH₃", "note": "Associative.", "ωB97M-V": 54.3, "PBE0-D3(BJ)": 58.7, "r²SCAN-D4": 50.2, "LC-ωPBE-D3(BJ)": 53.0, "ωB97M-V in C-PCM": 60.3}], "agreement": {"margin": 4.0, "all methods": {"on_each_member's_sign": {"agree": 3, "disagree": 0}, "on_each_pair's_order": {"agree": 2, "disagree": 0, "too_close_to_tell": 1}}, "PBE0-D3(BJ) against ωB97M-V": {"on_each_member's_sign": {"agree": 3, "disagree": 0}, "on_each_pair's_order": {"agree": 2, "disagree": 0, "too_close_to_tell": 1}, "mean_difference": 3.07, "mean_absolute_difference_as_percent_of_the_mean_size": 5.8, "mean_absolute_difference_in_changes_between_members_as_percent_of_their_mean_size": 44.9}, "r²SCAN-D4 against ωB97M-V": {"on_each_member's_sign": {"agree": 3, "disagree": 0}, "on_each_pair's_order": {"agree": 3, "disagree": 0}, "mean_difference": -3.6, "mean_absolute_difference_as_percent_of_the_mean_size": 5.9, "mean_absolute_difference_in_changes_between_members_as_percent_of_their_mean_size": 25.4}, "LC-ωPBE-D3(BJ) against ωB97M-V": {"on_each_member's_sign": {"agree": 3, "disagree": 0}, "on_each_pair's_order": {"agree": 3, "disagree": 0}, "mean_difference": 1.37, "mean_absolute_difference_as_percent_of_the_mean_size": 3.7, "mean_absolute_difference_in_changes_between_members_as_percent_of_their_mean_size": 31.9}, "ωB97M-V in C-PCM against ωB97M-V": {"on_each_member's_sign": {"agree": 3, "disagree": 0}, "on_each_pair's_order": {"agree": 3, "disagree": 0}, "mean_difference": 7.93, "mean_absolute_difference_as_percent_of_the_mean_size": 13.1, "mean_absolute_difference_in_changes_between_members_as_percent_of_their_mean_size": 55.1}}}, {"quantity": "the path's highest free energy above the separate reactants at 25 °C, in kJ/mol", "methods_and_checks": ["Each cluster is a free molecule, whose name gives the bond that breaks after a dash, or as atoms 1 and 2 of its SMILES, and one step's rate isn't a film's etch rate. The functionals' values are def2-TZVPD single points by PySCF 2.15.1, in SMD water unless another continuum is named, on B3LYP-D4's structures, which a learned potential proposed, and with B3LYP-D4's vibrations. Any CCSD(T) is Psi4 1.11's DLPNO, with MP2's correction to the basis limit and ωB97M-V's solvation. The separate reactants are the cluster alone, and the etchant with its waters, each at 1 mol/L but for water, which is pure. Every method's barrier is along the path whose top is the lowest found by ωB97M-V, though it may start from a minimum beside that path, and every method's highest free energy is on that same path, which needn't be the lowest by the other methods. These calculations missed their check against measurements. ωB97M-V's barriers are 13 kJ/mol (17%) off on average for molecules in water, and order 49 of 53 clearly different pairs rightly, but its differences are about as far off as the measured ones are large. Against films' etch rates it's 27 kJ/mol (30%) off for Si, Ge and their compounds, and 44 (54%) too low for metals' oxides. It orders only 24 of 35 clear pairs of films rightly, and wrongly makes nitride faster than silica in dilute HF, and Ge slower than Si in H₂O₂."], "members": [{"member": "Si(NH₂)₃–NHSiH₃", "ωB97M-V": 68.1, "PBE0-D3(BJ)": 67.4, "r²SCAN-D4": 63.0, "LC-ωPBE-D3(BJ)": 71.2, "ωB97M-V in C-PCM": 80.8}, {"member": "Si(NH₂)₂(OH)–NHSiH₃", "ωB97M-V": 57.1, "PBE0-D3(BJ)": 58.5, "r²SCAN-D4": 50.6, "LC-ωPBE-D3(BJ)": 60.8, "ωB97M-V in C-PCM": 61.5}, {"member": "Si(OH)₃–NHSiH₃", "ωB97M-V": 44.4, "PBE0-D3(BJ)": 43.9, "r²SCAN-D4": 34.1, "LC-ωPBE-D3(BJ)": 47.1, "ωB97M-V in C-PCM": 42.5}], "agreement": {"margin": 4.0, "all methods": {"on_each_member's_sign": {"agree": 3, "disagree": 0}, "on_each_pair's_order": {"agree": 3, "disagree": 0}}, "PBE0-D3(BJ) against ωB97M-V": {"on_each_member's_sign": {"agree": 3, "disagree": 0}, "on_each_pair's_order": {"agree": 3, "disagree": 0}, "mean_difference": 0.0667, "mean_absolute_difference_as_percent_of_the_mean_size": 1.5, "mean_absolute_difference_in_changes_between_members_as_percent_of_their_mean_size": 8.9}, "r²SCAN-D4 against ωB97M-V": {"on_each_member's_sign": {"agree": 3, "disagree": 0}, "on_each_pair's_order": {"agree": 3, "disagree": 0}, "mean_difference": -7.3, "mean_absolute_difference_as_percent_of_the_mean_size": 12.9, "mean_absolute_difference_in_changes_between_members_as_percent_of_their_mean_size": 21.9}, "LC-ωPBE-D3(BJ) against ωB97M-V": {"on_each_member's_sign": {"agree": 3, "disagree": 0}, "on_each_pair's_order": {"agree": 3, "disagree": 0}, "mean_difference": 3.17, "mean_absolute_difference_as_percent_of_the_mean_size": 5.6, "mean_absolute_difference_in_changes_between_members_as_percent_of_their_mean_size": 4.2}, "ωB97M-V in C-PCM against ωB97M-V": {"on_each_member's_sign": {"agree": 3, "disagree": 0}, "on_each_pair's_order": {"agree": 3, "disagree": 0}, "mean_difference": 5.07, "mean_absolute_difference_as_percent_of_the_mean_size": 11.2, "mean_absolute_difference_in_changes_between_members_as_percent_of_their_mean_size": 61.6}}}]}